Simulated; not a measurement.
{"reaction": "WCl6 + BH3 → WHCl5 + BH2Cl", "what": "Exchange of ligands in the gas: Cl on W changes places with H on the B of BH3.", "about": "One reaction of two uncharged molecules in the gas. The first is a precursor for atomic layer or chemical vapour deposition, a fragment of one or the product of its earlier exchanges, and the other a co-reactant, etchant, by-product or radical that it may meet. Such reactions run where doses overlap, and are only analogues of those on a surface. The reaction was listed by rule, so the same pair may react faster in another way, and its molecules may never have been made. Each is taken as a monomer, though some, such as BH3 and many of Al's, dimerise. Formulas show which atoms are joined, and no multiple bonds.", "method": {"program": "PySCF 2.15.1, in Gaussian basis sets with density fitting. Elements beyond Kr have scalar-relativistic core potentials, and lighter ones no relativity.", "search": "The learned potential OrbMol-v2 searched each molecule's shapes, conformers and spins. It sought the path from random guesses with the bonds half made, and by drawing the free molecules together, and followed each saddle down on both sides. Isomers of one complex are taken to interconvert freely.", "structures": "The lowest few forms of each molecule and the lowest path's saddles were relaxed in ωB97X-D3(BJ), in def2-TZVP with def2-SVP on C and H. So were that path's intermediates, and the reactants' complex and the deepest one where the potential binds them by over 34 kJ/mol, in one whole spin. That functional also gave the harmonic vibrations (by finite differences), the dipoles, the Mayer bond orders and the Hirshfeld charges, whose free atoms are spherical, spin-restricted Hartree–Fock ones. A structure that is marked as repeated is ωB97X-V's instead, as are its vibrations.", "energies": "Single points on those structures in def2-TZVPD, with no counterpoise correction. ωB97M-V is the main method, and each molecule has the spin that is lowest in it. Open shells are unrestricted, and so is a singlet saddle, pair's complex or molecule with a partly filled d shell, where ωB97X-D3(BJ) finds that lower. Those states were tested for stability only in that functional, from which the others start. The d⁰ molecules of Cr, Ru and Os were tested too, unless a doubt says otherwise, but are taken as open shells only where all four functionals prefer that by 8 kJ/mol or more, since exact exchange favours it. Other singlet molecules are restricted and untested. r²SCAN has no exact exchange, and usually puts barriers too low. Spin–orbit coupling is left out, but for the levels of free O, OH and halogen atoms, which are from separate first-order PBE0 runs in our DFT code.", "CCSD(T)": "On restricted Hartree–Fock orbitals with a frozen core, in def2-TZVPP, plus MP2's change on going to def2-QZVPP. It isn't extrapolated to a complete basis. Transition metals' outer s and p shells, and the d shells of Ga to Br and In to I, are correlated in these valence bases with no counterpoise correction, which overbinds their saddles and complexes (by up to 26 kJ/mol, or 39%, in a few tests in MP2).", "thermal_terms": "Ideal gases at 1 bar, of rigid rotors with unscaled harmonic vibrations, each in one conformer. The entropy of modes under about 100 cm⁻¹ is damped by Grimme's formula. All the methods share these terms.", "rates": "Transition-state theory from the free reactants over each saddle, with Eckart's tunnelling. That is in series with their meeting, as hard spheres 5 Å across, and with the products' parting, by detailed balance with such a meeting (or for a single product, with its falling apart at kT/h). They're forward rates, in the limit of high pressure, with any complex in a steady state. An error of 10 kJ/mol changes one eightfold at 300 °C. The shared entropies' error can be tenfold too, and isn't in the spread."}, "known_errors": ["Against measurements on small molecules, ωB97M-V missed three of our five marks. Its reaction enthalpies are off by 7 kJ/mol on average (8%) in 27 cases with no transition metal, which passed, and by 20 (24%) in 14 with one, which missed. Its 16 rates of abstraction are off threefold on average, which passed. Its 12 other rates are off twentyfold, and their changes between like cases by 106%, which missed. The worst are its only two of transition metals: Ti(NMe2)4 with NH3 is ten million times too slow, for no known reason, and Fe(CO)4 with H2, which changes spin, 20,000 times too fast. Its 20 activation energies are off by 7 kJ/mol (42%), which missed. In that order CCSD(T), which lacks that Ti case, is off by 6%, 16%, elevenfold, eightfold and 21%. Four more cases have no calculated rate. Nearly all the rates are of silanes and germanes, and none is of Mo, W, Ru, Rh or Ir, nor of an exchange between centres, a silylation, an addition to an oxo or a transfer of O.", "In 47 random cases with a rate, most of them small, a separate search from other random starts gave one over ten times higher in 1 (2%), by 300,000 times, and over ten times lower in 2.", "DFT refines only the potential's lowest saddle for a stage, unless that fails. "], "molecules": {"WCl6": {"spin": "singlet", "reacting_bonds": ["W–Cl 2.27 Å, order 1.17"], "charges_e": ["W +0.57"], "dipole_D": 0.01, "symmetry_number": 24}, "BH3": {"spin": "singlet", "reacting_bonds": ["B–H 1.20 Å, order 0.98"], "charges_e": ["B +0.18"], "dipole_D": 0.0, "symmetry_number": 6}, "WHCl5": {"spin": "singlet", "reacting_bonds": ["W–H 1.65 Å, order 0.87"], "charges_e": ["W +0.53"], "dipole_D": 0.9, "symmetry_number": 1}, "BH2Cl": {"spin": "singlet", "reacting_bonds": ["B–Cl 1.74 Å, order 1.32"], "charges_e": ["B +0.17"], "dipole_D": 0.64, "symmetry_number": 2}}, "reaction_enthalpy_at_298_K_kJ_mol": {"ωB97M-V": -31.7, "PW6B95-D3(BJ)": -14.6, "PBE0-D3(BJ)": -18.5, "r²SCAN-D4": -0.1, "CCSD(T)": -21.0, "range": "31.6 kJ/mol, 184% of their mean size", "signs": "too near zero to tell"}, "of_which_zero_point_kJ_mol": 6.6, "reaction_entropy_at_298_K_J_mol_K": 46.9, "ωB97M-V_reaction_free_energy_at_1_bar_kJ_mol": {"100 °C": -49.4, "200 °C": -54.1, "300 °C": -58.7, "400 °C": -63.3}, "paths": [{"whole_spin": "singlet", "tries": 192, "path": "The lowest found. A lower one may exist.", "stages": [{"repeated": "So it was repeated in ωB97X-V, which gave any structure and vibrations here.", "saddle_between": "the reactants' complex and an intermediate with both the old and the new bonds, by descents in DFT", "imaginary_mode_cm-1": "184i", "enthalpy_over_the_free_reactants_at_298_K_kJ_mol": {"ωB97M-V": 17.6, "PW6B95-D3(BJ)": 12.6, "PBE0-D3(BJ)": 9.8, "r²SCAN-D4": 15.4, "CCSD(T)": 21.7, "range": "11.9 kJ/mol, 77% of their mean size", "signs": "agree"}, "of_which_zero_point_kJ_mol": 10.3, "entropy_at_298_K_J_mol_K": -126.8, "parting": ["W–Cl 2.42 Å, order 0.77", "B–H 1.21 Å, order 0.86"], "forming": ["W–H 2.89 Å, order 0.11", "B–Cl 2.09 Å, order 0.52"], "charge_on_the_first_reactants_atoms_e": 0.3, "structure_Å": "W 0.00 0.00 0.00; Cl 0.10 1.13 -1.98; Cl -2.25 0.29 -0.29; Cl 0.49 1.95 1.01; Cl 0.31 -1.89 -1.19; Cl -0.84 -1.05 1.87; Cl 2.03 -0.71 1.11; B 3.32 0.20 -0.26; H 4.16 -0.66 -0.33; H 3.58 1.23 0.31; H 2.60 0.29 -1.22"}, {"no_saddle_in_DFT": "The potential has one between an intermediate with both the old and the new bonds and the products' complex. DFT converged no saddle from it.", "electronic_energy_of_the_potentials_saddle_over_the_free_reactants_kJ_mol": {"ωB97M-V": -41.1, "PW6B95-D3(BJ)": -36.9, "PBE0-D3(BJ)": -40.6, "r²SCAN-D4": -27.2, "range": "13.9 kJ/mol, 38% of their mean size", "signs": "agree"}}], "lowest_complexes_found": [{"what": "an intermediate with both the old and the new bonds", "enthalpy_over_the_free_reactants_at_298_K_kJ_mol": {"ωB97M-V": -54.7, "PW6B95-D3(BJ)": -54.7, "PBE0-D3(BJ)": -59.0, "r²SCAN-D4": -42.8, "range": "16.2 kJ/mol, 31% of their mean size", "signs": "agree"}, "entropy_at_298_K_J_mol_K": -139.0, "parting": ["W–Cl 2.54 Å, order 0.54", "B–H 1.35 Å, order 0.37"], "forming": ["W–H 1.80 Å, order 0.51", "B–Cl 1.85 Å, order 0.89"], "other_bonds_between_the_two": ["W–B 2.72 Å, order 0.20"], "charge_on_the_first_reactants_atoms_e": 0.13}]}], "rates": {"°C": [100, 200, 300, 400], "log10_rate_constant_cm3_per_molecule_and_s": {"ωB97M-V": [-15.5, -14.8, -14.3, -14.0], "PW6B95-D3(BJ)": [-14.8, -14.3, -13.9, -13.6], "PBE0-D3(BJ)": [-14.4, -14.0, -13.6, -13.4], "r²SCAN-D4": [-15.2, -14.6, -14.1, -13.8], "CCSD(T)": [-16.1, -15.3, -14.7, -14.3], "range": [1.7, 1.3, 1.1, 0.9]}, "ωB97M-V_log10_chance_per_collision": [-6.3, -5.6, -5.2, -4.9], "ωB97M-V_limited_at_300_°C_by": "a saddle", "ωB97M-V_tunnelling_factor_at_the_highest_saddle": [1.0, 1.0, 1.0, 1.0]}, "doubts": ["Some of these results are doubtful; see the notes after them."], "notes_on_the_results": {"doubts": ["A stage of the singlet path has no saddle in DFT, and its rate takes that stage to be no bottleneck."]}, "run_times": ["search over shapes, conformers and spins, with the learned potential OrbMol-v2, 4 runs (4 to 7 atoms): 12 to 24 s each on 4 vCPUs (AMD EPYC).", "ωB97X-D3(BJ) relaxations and vibrations, and single points in four functionals, in PySCF, 2 runs (7 atoms): 543 to 561 s each on 8 vCPUs (AMD EPYC).", "ωB97X-D3(BJ) relaxations and vibrations, and single points in four functionals, in PySCF, 2 runs (4 atoms): 14 to 18 s each on 4 vCPUs (AMD EPYC).", "search for a reaction's path, with the learned potential OrbMol-v2, 2 runs (11 atoms): 158 to 264 s each on 16 vCPUs (Intel Xeon).", "ωB97X-D3(BJ) saddle search and vibrations, and single points in four functionals, in PySCF, 2 runs (11 atoms): 5,813 to 8,479 s each on 16 vCPUs (AMD EPYC, Intel Xeon).", "ωB97X-V saddle search and vibrations, and single points in four functionals, in PySCF (11 atoms): 2,623 s on 32 vCPUs (AMD EPYC).", "ωB97X-D3(BJ) relaxation of a complex, its vibrations, and single points in four functionals, in PySCF (11 atoms): 1,172 s on 16 vCPUs (AMD EPYC).", "CCSD(T) in a triple-zeta basis, and MP2 in that and a quadruple-zeta one, in PySCF (11 atoms): 2,933 s on 32 vCPUs (Intel Xeon).", "CCSD(T) in a triple-zeta basis, and MP2 in that and a quadruple-zeta one, in PySCF, 2 runs (7 atoms): 1,155 to 1,409 s each on 16 vCPUs (AMD EPYC).", "CCSD(T) in a triple-zeta basis, and MP2 in that and a quadruple-zeta one, in PySCF, 2 runs (4 atoms): 5 to 42 s each on 4 vCPUs (AMD EPYC)."]}